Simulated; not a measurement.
{"formula": "Ba3ScZn4", "space_group": "P4/mmm", "property": "Bader charges", "method": {"name": "r²SCAN, with Bader's analysis of the density", "program": "our DFT code", "known_error": "In our tests on over 100 crystals, our DFT code's and VASP's mean charges of an element differed by 0.01 e in the median, and by about 0.3 e at most, in perchlorates, where our DFT code's match a calculation with all the electrons."}, "notes": ["Sites are numbered by element in the order of the structure's list, and are given only where an element's atoms differ by 0.05 e or more.", "A Bader charge is not an oxidation state: in a salt it's usually smaller, and in an alloy it also counts how the atoms share the space.", "Our own script averages the atoms' charges, and gives any maximum of the density on a bond between two like atoms of a non-metal or metalloid to those atoms.", "Electrons between the atoms, as in an electride, count as an atom's unless the density has a maximum there."], "caution": "The crystal's structure or ground state is in some doubt; see the notes after the results.", "structure": {"cell": {"a": 3.801, "c": 15.987}, "sites": [["Ba", "1a", 0, 0, 0], ["Ba", "2g", 0, 0, 0.2711], ["Sc", "1b", 0, 0, 0.5], ["Zn", "2h", 0.5, 0.5, 0.1332], ["Zn", "2h", 0.5, 0.5, 0.4183]], "relaxed_in": "r²SCAN", "starting_structure": "a guess, made by putting other elements into a known structure and scaling its cell"}, "values": {"mean_charges_e": {"Ba": 1.0, "Sc": 1.4, "Zn": -1.1}, "charges_of_unlike_sites_e": {"Zn1": -1.0, "Zn2": -1.2}, "mean_basin_volumes_Å3": {"Ba": 29.8, "Sc": 14.7, "Zn": 31.8}}, "ground_state": {"method": "r²SCAN", "program": "our DFT code", "energy_above_hull_meV_per_atom": 121, "magnetic_order": "none"}, "notes_on_the_results": {"notes": ["The remaining notes are on the crystal's structure and ground state.", "The crystal's relaxation moved far from the starting structure."]}, "run_times": {"this_property": ["Our DFT code, r²SCAN single point with Bader charges (8 atoms, 392 k-points): 27 s on 4 vCPUs (AMD EPYC)."]}}